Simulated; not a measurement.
{"material": "R-3c Al₂O₃(0001) on R-3 Te₄O₉(0001)", "family": "junctions of semiconductors and insulators", "design": {"substrate": "Te4O9", "film": "Al2O3", "fit": 1}, "method": "One abrupt interface between two stoichiometric slabs in vacuum, at 0 K, with the film strained to the substrate. Indices are on the axes of each space group's standard setting. Each crystal was relaxed beforehand in r²SCAN+rVV10 in VASP. The learned potential PET-MAD ranked its faces and endings, and with D3 chose the arrangement, and but for magnetic metals and some other magnets set the film's thinning and inner displacements and each slab's far face, which DFT holds as they are. r²SCAN+rVV10 in our DFT code (PAW, 480 eV, dipole correction) relaxed up to 6 Å on each side of the interface, and the same atoms of each slab alone, for up to three pairs of endings. The values are those of the pair with the highest work of separation less the cost of its two cuts, which is the potential's less what the bare slabs gain in DFT. Band edges are those of the unstrained bulk crystals in HSE06, plus any spin–orbit shift from r²SCAN in VASP, lined up by the atoms' potentials in each slab's middle, and followed to the interface along any field there.", "check_against_measurements": {"summary": "The valence offsets were compared with published measurements on 103 pairs, whatever face was measured, and the conduction offsets on 40, many of them derived from measured gaps. They were 0.91 and 0.93 eV off (root mean square). Half of the valence offsets were within 0.38 eV, but 19 missed by over 1 eV, and the worst by 3.9 eV. Sorted afterwards, those with a face that is said to be made neutral by a partly filled plane, or with a warning of a field, did no better than predicting no change, and those with a gap of over 6 eV were about 1.2 eV off. The work and the dipole are unchecked. About a fifth of the library was added after this comparison: most of its magnets, ordered alloys and semimetals, every crystal of over 24 atoms, and those with Pr, Nd or a noble gas.", "properties": {"valence offset": {"bar": "missed, with a mean error in a change of 0.92 eV, against a bar of 0.35 and 1.76 for predicting no change", "least_change_taken_as_resolved": "0.95 eV"}, "conduction offset": {"bar": "missed, with a mean error in a change of 0.70 eV, against a bar of 0.35 and 1.42 for predicting no change", "least_change_taken_as_resolved": "0.95 eV"}}}, "known_limit": "Our DFT code often warns that a k-mesh, which is shifted off Γ, lacks the crystal's symmetry. For 107 bulk crystals with that warning, the HSE06 gaps were within 0.1 eV of VASP's. Its effect on the slabs is untested.", "warnings": ["Only those faces of Te₄O₉ that have small cells were tried, so it may have one of lower energy.", "Nothing tests how far the two crystals would react in time, or whether this interface could be grown. Other faces, endings or oxygen contents can give very different values."], "caution": "Some of these results are doubtful; see the notes after them.", "substrate": {"formula": "Te4O9", "space_group": "R-3", "lattice_lengths_A": [9.298, 9.298, 14.438], "face": "(0001)", "cells_in_the_ending": 1, "outer_planes_before_relaxing": "Te₃O₃, O₆ at 0.5 Å, Te at 1.1 Å, Te at 1.6 Å", "on_the_relaxed_bare_face": "each element's outermost atom lies at a depth of 0.0 Å for O and 0.2 Å for Te", "hse06_gap_eV": 3.62, "r2scan_rvv10_gap_without_spin_orbit_coupling_eV": 2.86, "spin_orbit_coupling_included": true, "bare_ionisation_energy_eV": 7.43, "bare_electron_affinity_eV": 3.81}, "film": {"formula": "Al2O3", "space_group": "R-3c", "lattice_lengths_A": [4.749, 4.749, 12.952], "face": "(0001)", "cells_in_the_ending": 1, "outer_planes_before_relaxing": "Al, O₃ at 0.8 Å, Al at 1.7 Å, Al at 2.2 Å", "on_the_relaxed_bare_face": "each element's outermost atom lies at a depth of 0.0 Å for Al and 0.2 Å for O", "note": "The lattice lengths are the unstrained crystal's, and the bare levels the strained film's.", "hse06_gap_eV": 8.2, "r2scan_rvv10_gap_without_spin_orbit_coupling_eV": 7.18, "spin_orbit_coupling_included": false, "bare_ionisation_energy_eV": 7.11, "bare_electron_affinity_eV": -1.09}, "fit": "4 cells of Al₂O₃(0001) on 1 of Te₄O₉(0001), with [11-20] along [11-20], in 74.9 Å² and 264 atoms; the film is strained by −2.1% and −2.1% in the plane and +1.1% along its normal", "values": {"valence_offset_eV": 0.56, "conduction_offset_eV": 5.13, "work_of_separation_J_per_m2": 1.03, "shortest_distance_across_A": 1.8, "interface_dipole_eV": 0.24, "alignment": "staggered (type II), with the lower conduction edge in Te₄O₉ and the higher valence edge in Al₂O₃"}, "standard_errors": {}, "definitions": {"valence_offset_eV": "The film's valence edge less the substrate's.", "conduction_offset_eV": "The film's conduction edge less the substrate's.", "work_of_separation_J_per_m2": "The energy to part the interface into two relaxed slabs, with the film still strained.", "shortest_distance_across_A": "The shortest distance between an atom of the substrate and one of the film.", "interface_dipole_eV": "How far joining raises the film's levels against the substrate's, from where a common vacuum level puts them."}, "search": ["the learned potential PET-MAD, with D3's dispersion, relaxed 32 placings, and has a work of separation of 1.18 J/m² for this one", "Te₄O₉ ends, before relaxing and in one cell of its face, in Te₃O₃, O₆ at 0.5 Å, Te at 1.1 Å, Te at 1.6 Å", "Al₂O₃ ends, before relaxing and in one cell of its face, in Al, O₃ at 0.8 Å, Al at 1.7 Å, Al at 2.2 Å"], "other_endings": [], "bonding": "shortest distance across 1.80 Å (Al–O, the film's atom first); contacts within 1.17 times their covalent radii and 0.7 Å of both atoms' shortest: Al–O 4.0 per nm² at 1.80–1.89 Å, O–Te 1.3 per nm² at 2.28 Å", "structure": {"cell_A": [[9.298, 0.0, 0.0], [-4.649, 8.052, 0.0], [0.0, 0.0, 50.4]], "symbols": "O O O Te Te Te O O O O O O Te Te O O O O O O Te Te Te O O O O O O Te Te Te O O O O O O Te Te O O O O O O Te Te Te O O O O O O Te Te Te O O O O O O Te Te O O O O O O Te Te Te O O O O O O Te Te Te O O O O O O Te Te O O O O O O Te Te Te O O O Al O O O Al Al O O O Al Al O O O Al Al O O O Al Al O O O Al Al O O O Al Al O O O Al Al O O O Al Al O O O Al Al O O O Al Al O O O Al Al O O O Al Al O O O Al Al O O O Al Al O O O Al Al O O O Al Al O O O Al Al O O O Al Al O O O Al Al O O O Al Al O O O Al Al O O O Al Al O O O Al Al O O O Al Al O O O Al Al O O O Al Al O O O Al Al O O O Al Al O O O Al Al O O O Al Al O O O Al Al O O O Al", "substrate_atoms": 104, "positions_from_the_learned_potential_A": [[1.53, 0.21, 7.62], [4.07, 6.62, 7.62], [8.35, 1.22, 7.63], [7.19, 2.8, 7.9], [3.48, 0.42, 7.9], [3.28, 4.83, 7.9], [1.52, 5.61, 8.03], [-0.55, 3.93, 8.03], [-0.98, 6.56, 8.03], [2.5, 2.9, 8.41], [5.91, 4.44, 8.41], [5.54, 0.71, 8.41], [0.0, 0.0, 8.75], [0.0, 5.37, 9.24], [7.01, 2.43, 9.76], [3.24, 0.77, 9.76], [3.69, 4.86, 9.76], [3.14, 7.74, 9.95], [0.48, 1.47, 9.95], [-3.61, 6.9, 9.95], [2.09, 2.48, 10.23], [5.75, 5.01, 10.23], [6.11, 0.57, 10.23], [-1.53, 5.22, 10.37], [0.64, 6.77, 10.37], [0.9, 4.12, 10.37], [6.18, 2.83, 12.52], [4.01, 1.29, 12.52], [3.76, 3.94, 12.52], [2.55, 5.54, 12.68], [-1.12, 3.08, 12.68], [-1.42, 7.49, 12.68], [1.52, 0.26, 12.89], [4.11, 6.61, 12.89], [8.32, 1.18, 12.89], [-2.27, 5.6, 13.19], [1.34, 7.22, 13.19], [0.93, 3.29, 13.19], [4.65, 2.68, 13.63], [4.65, 8.05, 14.07], [2.27, 5.13, 14.52], [-1.34, 3.52, 14.52], [-0.93, 7.45, 14.52], [3.13, 2.43, 14.81], [5.18, 4.13, 14.81], [5.63, 1.5, 14.81], [-2.55, 5.2, 15.02], [1.12, 7.66, 15.02], [1.42, 3.25, 15.02], [3.12, 7.91, 15.19], [0.64, 1.4, 15.19], [-3.76, 6.8, 15.19], [1.53, 5.51, 17.33], [-0.64, 3.97, 17.33], [-0.89, 6.62, 17.33], [2.55, 0.17, 17.49], [3.53, 5.76, 17.49], [7.88, 2.12, 17.49], [6.17, 2.94, 17.7], [4.11, 1.24, 17.7], [3.67, 3.87, 17.7], [7.03, 0.24, 18.0], [1.34, 1.85, 18.0], [5.58, 5.97, 18.0], [-0.0, 5.37, 18.44], [4.65, 2.68, 18.88], [-2.38, 7.82, 19.33], [3.31, 6.21, 19.33], [-0.93, 2.08, 19.33], [-1.52, 5.11, 19.63], [0.54, 6.81, 19.63], [0.98, 4.18, 19.63], [2.1, 7.88, 19.83], [1.12, 2.29, 19.83], [-3.23, 5.93, 19.83], [3.12, 2.54, 20.0], [5.29, 4.08, 20.0], [5.54, 1.43, 20.0], [1.55, 0.06, 22.32], [4.05, 6.7, 22.33], [-0.78, 1.39, 22.23], [7.2, 2.91, 22.02], [3.4, 0.65, 22.44], [3.23, 4.78, 22.37], [1.56, 5.68, 22.53], [-0.62, 4.1, 22.44], [-0.67, 6.86, 22.44], [2.3, 2.93, 22.85], [5.96, 4.38, 22.81], [5.91, 1.64, 23.0], [-0.04, 0.09, 23.43], [-0.01, 5.51, 23.67], [7.3, 2.77, 24.91], [3.4, 0.98, 24.28], [3.71, 4.65, 24.2], [7.68, 0.0, 24.55], [0.63, 1.44, 24.62], [-3.91, 6.82, 24.78], [2.08, 2.71, 24.81], [5.84, 4.79, 24.69], [6.19, 1.16, 24.9], [-1.65, 5.54, 24.64], [0.66, 6.84, 24.84], [0.71, 4.15, 24.79], [-1.5, 2.87, 42.78], [6.14, 2.91, 42.54], [-0.71, 1.41, 42.54], [6.34, 0.26, 42.54], [5.47, 1.53, 41.62], [0.82, 4.21, 41.37], [4.75, 2.78, 40.36], [4.75, 0.27, 40.36], [6.92, 1.52, 40.36], [-1.5, 2.87, 39.48], [5.47, 1.53, 39.04], [-0.79, 1.63, 38.17], [-0.78, 4.11, 38.17], [6.37, 2.87, 38.17], [7.8, 0.18, 37.3], [-1.5, 2.87, 36.85], [7.08, 1.42, 35.99], [0.11, 2.97, 35.98], [4.58, 0.18, 35.99], [5.47, 1.53, 35.12], [5.47, 4.21, 34.67], [6.19, 0.29, 33.8], [6.19, 2.77, 33.8], [4.04, 1.53, 33.8], [-1.5, 2.87, 32.94], [5.47, 1.53, 32.48], [-2.22, 4.11, 31.62], [7.08, 1.63, 31.62], [-0.07, 2.87, 31.62], [7.8, 0.18, 30.72], [-1.49, 2.86, 30.27], [6.19, 2.95, 29.43], [-0.77, 1.43, 29.43], [6.36, 0.22, 29.43], [5.52, 1.52, 28.36], [5.51, 4.23, 28.12], [4.81, 2.83, 27.23], [4.74, 0.23, 27.27], [7.0, 1.49, 27.17], [-1.41, 2.93, 26.64], [3.15, 2.87, 42.78], [1.49, 2.91, 42.54], [3.94, 1.41, 42.54], [1.69, 0.26, 42.54], [0.82, 1.53, 41.62], [5.47, 4.21, 41.37], [0.1, 2.78, 40.36], [0.1, 0.27, 40.36], [2.28, 1.52, 40.36], [3.15, 2.87, 39.48], [0.82, 1.53, 39.04], [3.86, 1.63, 38.17], [3.87, 4.11, 38.17], [1.72, 2.87, 38.17], [3.15, 0.18, 37.3], [3.15, 2.87, 36.85], [2.43, 1.42, 35.99], [4.76, 2.97, 35.98], [-0.07, 0.18, 35.99], [0.82, 1.53, 35.12], [0.82, 4.21, 34.67], [1.54, 0.29, 33.8], [1.54, 2.77, 33.8], [-0.61, 1.53, 33.8], [3.15, 2.87, 32.94], [0.82, 1.53, 32.48], [2.43, 4.11, 31.62], [2.43, 1.63, 31.62], [4.58, 2.87, 31.62], [3.13, 0.16, 30.72], [3.15, 2.87, 30.41], [1.62, 2.93, 29.38], [3.86, 1.54, 29.33], [1.71, 0.2, 29.45], [0.8, 1.49, 28.38], [0.81, 4.24, 28.15], [0.16, 2.83, 27.28], [0.02, 0.29, 27.27], [2.31, 1.48, 27.27], [3.19, 2.87, 27.85], [-3.82, 6.89, 42.78], [3.82, 6.93, 42.54], [-3.03, 5.44, 42.54], [4.01, 4.28, 42.54], [3.15, 5.55, 41.62], [3.15, 0.18, 41.37], [2.43, 6.81, 40.36], [2.42, 4.3, 40.36], [4.6, 5.55, 40.36], [-3.82, 6.89, 39.48], [3.15, 5.55, 39.04], [-3.11, 5.66, 38.17], [1.54, 0.08, 38.17], [4.04, 6.9, 38.17], [5.47, 4.21, 37.3], [-3.82, 6.89, 36.85], [4.76, 5.45, 35.99], [-2.22, 7.0, 35.98], [2.26, 4.21, 35.99], [3.15, 5.55, 35.12], [7.8, 0.18, 34.67], [3.86, 4.31, 33.8], [3.87, 6.79, 33.8], [1.72, 5.55, 33.8], [-3.82, 6.89, 32.94], [3.15, 5.55, 32.48], [0.11, 0.08, 31.62], [4.76, 5.66, 31.62], [-2.39, 6.89, 31.62], [5.5, 4.21, 30.72], [-3.84, 6.9, 30.26], [3.84, 6.97, 29.43], [-3.1, 5.44, 29.45], [3.97, 4.15, 29.34], [3.13, 5.6, 28.32], [7.79, 0.17, 28.13], [2.4, 6.87, 27.24], [2.38, 4.28, 27.29], [4.66, 5.54, 27.24], [-3.85, 6.98, 26.66], [0.82, 6.89, 42.78], [-0.83, 6.93, 42.54], [1.62, 5.44, 42.54], [-0.64, 4.28, 42.54], [-1.5, 5.55, 41.62], [7.8, 0.18, 41.37], [-2.22, 6.81, 40.36], [-2.23, 4.3, 40.36], [-0.05, 5.55, 40.36], [0.82, 6.89, 39.48], [-1.5, 5.55, 39.04], [1.54, 5.66, 38.17], [6.19, 0.08, 38.17], [-0.61, 6.9, 38.17], [0.82, 4.21, 37.3], [0.82, 6.89, 36.85], [0.11, 5.45, 35.99], [2.43, 7.0, 35.98], [-2.39, 4.21, 35.99], [-1.5, 5.55, 35.12], [3.15, 0.18, 34.67], [-0.79, 4.31, 33.8], [-0.78, 6.79, 33.8], [-2.93, 5.55, 33.8], [0.82, 6.89, 32.94], [-1.5, 5.55, 32.48], [4.76, 0.08, 31.62], [0.11, 5.66, 31.62], [2.26, 6.89, 31.62], [0.81, 4.24, 30.73], [0.83, 6.9, 30.26], [-0.8, 7.01, 29.44], [1.56, 5.45, 29.45], [-0.6, 4.21, 29.45], [-1.51, 5.56, 28.4], [3.16, 0.14, 28.09], [-2.24, 6.84, 27.26], [-2.25, 4.28, 27.26], [-0.06, 5.5, 27.32], [0.78, 6.81, 26.64]], "relaxed_positions_A": [[1.53, 0.21, 7.62], [4.07, 6.62, 7.62], [8.35, 1.22, 7.63], [7.19, 2.8, 7.9], [3.48, 0.42, 7.9], [3.28, 4.83, 7.9], [1.52, 5.61, 8.03], [-0.55, 3.93, 8.03], [-0.98, 6.56, 8.03], [2.5, 2.9, 8.41], [5.91, 4.44, 8.41], [5.54, 0.71, 8.41], [0.0, 0.0, 8.75], [0.0, 5.37, 9.24], [7.01, 2.43, 9.76], [3.24, 0.77, 9.76], [3.69, 4.86, 9.76], [3.14, 7.74, 9.95], [0.48, 1.47, 9.95], [-3.61, 6.9, 9.95], [2.09, 2.48, 10.23], [5.75, 5.01, 10.23], [6.11, 0.57, 10.23], [-1.53, 5.22, 10.37], [0.64, 6.77, 10.37], [0.9, 4.12, 10.37], [6.18, 2.83, 12.52], [4.01, 1.29, 12.52], [3.76, 3.94, 12.52], [2.55, 5.54, 12.68], [-1.12, 3.08, 12.68], [-1.42, 7.49, 12.68], [1.52, 0.26, 12.89], [4.11, 6.61, 12.89], [8.32, 1.18, 12.89], [-2.27, 5.6, 13.19], [1.34, 7.22, 13.19], [0.93, 3.29, 13.19], [4.65, 2.68, 13.63], [4.65, 8.05, 14.07], [2.27, 5.13, 14.52], [-1.34, 3.52, 14.52], [-0.93, 7.45, 14.52], [3.13, 2.43, 14.81], [5.18, 4.13, 14.81], [5.63, 1.5, 14.81], [-2.55, 5.2, 15.02], [1.12, 7.66, 15.02], [1.42, 3.25, 15.02], [3.12, 7.91, 15.19], [0.64, 1.4, 15.19], [-3.76, 6.8, 15.19], [1.53, 5.51, 17.33], [-0.64, 3.97, 17.33], [-0.89, 6.62, 17.33], [2.55, 0.17, 17.49], [3.53, 5.76, 17.49], [7.88, 2.12, 17.49], [6.17, 2.94, 17.7], [4.11, 1.24, 17.7], [3.67, 3.87, 17.7], [7.03, 0.24, 18.0], [1.34, 1.85, 18.0], [5.58, 5.97, 18.0], [0.0, 5.37, 18.44], [4.65, 2.68, 18.88], [-2.38, 7.82, 19.33], [3.31, 6.21, 19.33], [-0.93, 2.08, 19.33], [-1.52, 5.11, 19.63], [0.54, 6.81, 19.63], [0.98, 4.18, 19.63], [2.1, 7.88, 19.83], [1.12, 2.29, 19.83], [-3.23, 5.93, 19.83], [3.12, 2.54, 20.0], [5.29, 4.08, 20.0], [5.54, 1.43, 20.0], [1.54, 0.08, 22.33], [4.02, 6.71, 22.34], [-0.8, 1.39, 22.23], [7.17, 2.92, 22.08], [3.38, 0.64, 22.51], [3.2, 4.76, 22.41], [1.53, 5.66, 22.54], [-0.63, 4.1, 22.47], [-0.7, 6.85, 22.46], [2.3, 2.95, 22.89], [5.95, 4.42, 22.81], [5.92, 1.71, 23.06], [-0.07, 0.09, 23.43], [-0.03, 5.5, 23.69], [7.34, 2.78, 24.9], [3.36, 0.95, 24.33], [3.7, 4.7, 24.22], [7.67, 0.01, 24.54], [0.6, 1.44, 24.6], [-3.9, 6.83, 24.78], [2.03, 2.7, 24.87], [5.81, 4.81, 24.7], [6.23, 1.2, 24.99], [-1.67, 5.53, 24.63], [0.66, 6.83, 24.84], [0.69, 4.14, 24.8], [-1.47, 2.87, 42.75], [6.17, 2.91, 42.52], [-0.68, 1.41, 42.52], [6.36, 0.26, 42.52], [5.5, 1.53, 41.6], [0.85, 4.21, 41.35], [4.78, 2.78, 40.34], [4.77, 0.27, 40.34], [6.95, 1.52, 40.34], [-1.47, 2.87, 39.45], [5.5, 1.53, 39.01], [-0.76, 1.63, 38.14], [-0.76, 4.11, 38.15], [6.39, 2.87, 38.15], [7.82, 0.18, 37.28], [-1.47, 2.87, 36.83], [7.11, 1.42, 35.96], [0.13, 2.97, 35.96], [4.61, 0.18, 35.96], [5.5, 1.53, 35.1], [5.5, 4.21, 34.64], [6.21, 0.29, 33.78], [6.22, 2.76, 33.78], [4.07, 1.53, 33.78], [-1.47, 2.87, 32.91], [5.5, 1.53, 32.46], [-2.19, 4.11, 31.6], [7.11, 1.63, 31.59], [-0.04, 2.87, 31.6], [7.82, 0.18, 30.72], [-1.47, 2.86, 30.26], [6.22, 2.95, 29.4], [-0.75, 1.43, 29.39], [6.39, 0.22, 29.4], [5.55, 1.52, 28.36], [5.54, 4.23, 28.1], [4.83, 2.82, 27.21], [4.78, 0.24, 27.24], [7.03, 1.5, 27.11], [-1.36, 2.96, 26.62], [3.17, 2.87, 42.75], [1.52, 2.91, 42.52], [3.97, 1.41, 42.52], [1.71, 0.26, 42.52], [0.85, 1.53, 41.6], [5.5, 4.21, 41.35], [0.13, 2.78, 40.34], [0.12, 0.27, 40.34], [2.3, 1.52, 40.34], [3.17, 2.87, 39.45], [0.85, 1.53, 39.01], [3.89, 1.63, 38.14], [3.89, 4.11, 38.15], [1.74, 2.87, 38.15], [3.18, 0.18, 37.28], [3.18, 2.87, 36.83], [2.46, 1.42, 35.96], [4.78, 2.97, 35.96], [-0.04, 0.18, 35.96], [0.85, 1.53, 35.1], [0.85, 4.21, 34.64], [1.57, 0.29, 33.78], [1.57, 2.76, 33.78], [-0.58, 1.53, 33.78], [3.18, 2.87, 32.91], [0.85, 1.53, 32.46], [2.46, 4.11, 31.6], [2.46, 1.63, 31.59], [4.61, 2.87, 31.6], [3.16, 0.15, 30.71], [3.17, 2.87, 30.4], [1.66, 2.93, 29.35], [3.89, 1.54, 29.3], [1.74, 0.2, 29.42], [0.83, 1.49, 28.37], [0.84, 4.24, 28.13], [0.21, 2.83, 27.23], [0.05, 0.3, 27.24], [2.35, 1.49, 27.24], [3.22, 2.87, 27.87], [-3.8, 6.89, 42.75], [3.84, 6.93, 42.52], [-3.0, 5.44, 42.52], [4.04, 4.28, 42.52], [3.17, 5.55, 41.6], [3.17, 0.18, 41.35], [2.45, 6.81, 40.34], [2.45, 4.3, 40.34], [4.63, 5.55, 40.34], [-3.8, 6.89, 39.45], [3.17, 5.55, 39.01], [-3.08, 5.65, 38.14], [1.57, 0.08, 38.15], [4.07, 6.9, 38.15], [5.5, 4.21, 37.28], [-3.8, 6.89, 36.83], [4.78, 5.45, 35.96], [-2.19, 7.0, 35.96], [2.28, 4.21, 35.96], [3.18, 5.55, 35.1], [7.82, 0.18, 34.64], [3.89, 4.31, 33.78], [3.89, 6.79, 33.78], [1.74, 5.55, 33.78], [-3.8, 6.89, 32.91], [3.18, 5.55, 32.46], [0.14, 0.08, 31.6], [4.78, 5.66, 31.59], [-2.37, 6.89, 31.6], [5.53, 4.21, 30.72], [-3.81, 6.9, 30.25], [3.88, 6.97, 29.4], [-3.08, 5.44, 29.42], [4.0, 4.14, 29.3], [3.16, 5.6, 28.3], [7.82, 0.17, 28.12], [2.43, 6.88, 27.21], [2.41, 4.28, 27.26], [4.69, 5.53, 27.2], [-3.82, 6.98, 26.66], [0.85, 6.89, 42.75], [-0.81, 6.93, 42.52], [1.64, 5.44, 42.52], [-0.61, 4.28, 42.52], [-1.47, 5.55, 41.6], [7.82, 0.18, 41.35], [-2.2, 6.81, 40.34], [-2.2, 4.3, 40.34], [-0.02, 5.55, 40.34], [0.85, 6.89, 39.45], [-1.47, 5.55, 39.01], [1.57, 5.65, 38.14], [6.22, 0.08, 38.15], [-0.58, 6.9, 38.15], [0.85, 4.21, 37.28], [0.85, 6.89, 36.83], [0.14, 5.45, 35.96], [2.46, 7.0, 35.96], [-2.37, 4.21, 35.96], [-1.47, 5.55, 35.1], [3.17, 0.18, 34.64], [-0.76, 4.31, 33.78], [-0.76, 6.79, 33.78], [-2.91, 5.55, 33.78], [0.85, 6.89, 32.91], [-1.47, 5.55, 32.46], [4.78, 0.08, 31.6], [0.13, 5.66, 31.59], [2.28, 6.89, 31.6], [0.83, 4.24, 30.72], [0.86, 6.9, 30.25], [-0.77, 7.01, 29.41], [1.59, 5.45, 29.42], [-0.57, 4.21, 29.42], [-1.48, 5.56, 28.39], [3.19, 0.14, 28.06], [-2.21, 6.84, 27.23], [-2.23, 4.29, 27.24], [-0.03, 5.49, 27.29], [0.8, 6.79, 26.63]], "largest_force_eV_per_A": 0.054}, "notes_on_the_results": {"warnings": ["The joined cell has rearranged, moving an atom of Al in Al₂O₃ by 1.5 Å, and another search could end elsewhere.", "The crystals have begun to react or mix, and the values include that. These atoms have lost at least half of their shortest bonds to their own crystal, and are bonded to the other: 2 O of Te₄O₉ (from Te to Al)."]}, "run_times": ["structure search with the learned potential PET-MAD and D3 (264 atoms): 821 s on 16 vCPUs (Intel Xeon).", "r²SCAN+rVV10 potentials and edges of a bulk crystal in our DFT code, 2 runs (10 to 26 atoms): 8 to 13 s each on 16 vCPUs (AMD EPYC).", "HSE06 band edges of a bulk crystal in our DFT code (26 atoms): 14 s on 60 vCPUs (Intel Xeon).", "HSE06 band edges of a bulk crystal in our DFT code (10 atoms): 20 s on 16 vCPUs (Intel Xeon).", "r²SCAN+rVV10 relaxation of a slab in our DFT code, 3 runs (104 to 264 atoms): 96 to 377 s each on 16 vCPUs (Intel Xeon).", "r²SCAN+rVV10 single point of a slab in our DFT code, 3 runs (104 to 264 atoms): 87 to 943 s each on 16 vCPUs (Intel Xeon)."]}